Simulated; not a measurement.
{"formula": "Gd2H4Te", "space_group": "R-3m", "property": "magnetic ground state among collinear orders", "method": {"name": "r²SCAN", "program": "dft", "known_error": "On compounds whose moments are Gd's in our tests, it told rightly whether a magnet has a net moment or is an antiferromagnet in 74 of 88, and gave a net moment to 14 of the 68 antiferromagnets. Its competing phases and elements may have used any of our builds. Put on one zero, their energies agreed within 0.13 meV per atom in nine of ten, but about one magnetic run in fifty ended in another state."}, "notes": ["The moments are spins alone, and a site's is that within a sphere whose radius is about 0.4 of its atom's shortest bond.", "The values with spin–orbit coupling rest on a further run, with no atom moved and the spins started along c. All the others leave it out.", "The gap in r²SCAN is typically 20 to 30% too narrow, by our tests."], "caution": "Some of these results are doubtful; see the notes after them.", "structure": {"cell": {"a": 3.891, "c": 22.883}, "sites": [["Gd", "6c", 0, 0, 0.2369], ["H", "6c", 0, 0, 0.1379], ["H", "6c", 0, 0, 0.4358], ["Te", "3a", 0, 0, 0]], "relaxed_in": "r²SCAN", "starting_structure": "a guess, made by putting other elements into a structure that a learned potential had relaxed, and scaling its cell"}, "values": {"magnetic_order": "antiferromagnetic", "kind_of_order_is_decided_in_this_method": true, "net_moment_μB_per_formula_unit": 0.0, "site_moments_μB": {"Gd": [6.87, -6.87]}, "with_spin_orbit": {"sizes_of_spin_moments_μB": {"Gd": 6.84}}, "without_it_on_the_same_k_points": {"sizes_of_spin_moments_μB": {"Gd": 6.87}}, "list_of_orders": [{"order": "the ground state's order (spins opposed in 2/3 of the Gd–Gd pairs at 3.89 Å, 2/3 at 3.92 Å, 1/3 at 4.95 Å and all at 6.30 Å)", "energy_meV_per_magnetic_atom": -7.8}, {"order": "spins opposed in 2/3 of the Gd–Gd pairs at 3.89 Å, 1/3 at 3.92 Å, 1/3 at 4.95 Å and all at 6.30 Å", "energy_meV_per_magnetic_atom": -7.7}, {"order": "spins opposed in none of the Gd–Gd pairs at 3.89 Å, all at 3.92 Å, all at 4.95 Å and all at 6.30 Å", "energy_meV_per_magnetic_atom": -5.5}, {"order": "spins opposed in none of the Gd–Gd pairs at 3.89 Å, none at 3.92 Å, all at 4.95 Å and all at 6.30 Å", "energy_meV_per_magnetic_atom": -4.0}, {"order": "parallel spins", "energy_meV_per_magnetic_atom": 0}]}, "ground_state": {"method": "r²SCAN", "program": "dft", "energy_above_hull_meV_per_atom": 15}, "notes_on_the_results": {"notes": ["By their coarse meshes of k-points, the list's energies can be several meV off.", "Spins are opposed in 2/3 of the Gd–Gd pairs at 3.89 Å and in 2/3 at 3.92 Å. The spins form (101) layers 1.6 to 1.8 Å apart, two up and two down. The pairs that Te bridges at over 140° are Gd–Te–Gd at 6.30 Å (180°), all opposed.", "This is the lowest state found from eight collinear starts. The list's distances and energies, per Gd, are from rougher runs with fewer k-points, on the structure relaxed from parallel spins. With the full k-points, and relaxed only where that promised a gain, this state lies 7.8 meV per Gd below parallel spins. Relaxing this order promised next to no gain, so its structure is the one to which the parallel start relaxed. The list leaves out further states, from −2.4 up."]}}